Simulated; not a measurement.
{"formula": "Ba6Cu2Sn7", "space_group": "C2/m", "property": "orbital make-up of the electronic states", "method": {"name": "r²SCAN, with Löwdin's projections of the states", "program": "our DFT code", "known_error": "In our tests on 61 crystals, our DFT code and VASP agreed within 0.05 eV on a centre and 1 point on a share nine times in ten, but another choice of orbitals often changes a share by 10 to 60% of itself, and typically moves a centre by 0.1 eV, or by 0.3 for an early metal's d and 0.7 for a metal's p."}, "notes": ["Our DFT code projects the states on free atoms' orbitals, made orthogonal by Löwdin's method, and our own script averages over energy, so counts and shares are approximate.", "A shell's centre is the mean energy of the middle 80% of its filled states, over all its element's atoms, and its marks are the means around their 10% and 90% points. Its count includes its share of the bonds, so a formally empty shell has one too.", "Energies are from the Fermi level, and states are counted down to −12 eV, or −17 for Ba 5p, Sn 5s and Sn 5p. A shell may have gaps between its marks, so its centre is a mean and needn't be a level. Weight in a distant band can pull a mark far out, and the centre too.", "Densities of states are of both spins, and are converged to about 5%, except beside narrow peaks and in dips. Those at the Fermi level are averaged over about 0.1 eV, so beside a steep edge they take in its tail.", "The rest of the states lies in shells that aren't named, such as most elements' outer s, or in no orbital, as between the atoms. Most metals' empty p shells aren't projected on, so their neighbours' counts and shares take in part of that weight.", "The empty d shell of Ba is projected on for the shares, and not for the counts.", "The d shell of Ba is wide enough to take in part of the neighbours' states, so its weight at the Fermi level can be too high.", "These states are calculated without spin–orbit coupling, which would split Ba 5p and Sn 5p."], "structure": {"cell": {"a": 15.13, "b": 5.024, "c": 13.272, "beta": 90.72}, "sites": [["Ba", "4i", 0.1915, 0, 0.8014], ["Ba", "4i", 0.3592, 0, 0.4984], ["Ba", "4i", 0.4705, 0, 0.8023], ["Cu", "4i", 0.1647, 0, 0.0969], ["Sn", "2a", 0, 0, 0], ["Sn", "4i", 0.0062, 0, 0.6106], ["Sn", "4i", 0.1733, 0, 0.3077], ["Sn", "4i", 0.3342, 0, 0.014]], "relaxed_in": "r²SCAN", "starting_structure": "a guess, made by putting other elements into another crystal's structure, and relaxing or resizing it with learned potentials"}, "values": {"filled_shells": {"Ba 5p": {"electrons_per_atom": 6.0, "centre_eV": -13.69, "lower_mark_eV": -14.0, "upper_mark_eV": -13.4}, "Cu 3d": {"electrons_per_atom": 9.8, "centre_eV": -2.61, "lower_mark_eV": -3.0, "upper_mark_eV": -2.0}, "Sn 5s": {"electrons_per_atom": 1.7, "centre_eV": -6.77, "lower_mark_eV": -8.2, "upper_mark_eV": -3.7}, "Sn 5p": {"electrons_per_atom": 3.5, "centre_eV": -1.5, "lower_mark_eV": -5.0, "upper_mark_eV": -0.3}}, "states_at_the_fermi_level_per_eV_per_atom": 0.61, "mean_states_per_eV_per_atom_in_ranges_from_the_fermi_level": {"−1.5 to 0 eV": 0.79, "−0.3 to 0 eV": 0.7, "0 to 0.3 eV": 0.35, "0 to 1.5 eV": 0.44}, "shares_at_the_fermi_level_percent": {"Sn 5p": 55, "Ba 5d": 32, "Cu 3d": 6, "Sn 5s": 3, "the rest": 5}, "states_at_the_fermi_level_per_eV_per_atom_of_its_element": {"Ba 5d": 0.48, "Cu 3d": 0.27, "Sn 5s": 0.035, "Sn 5p": 0.71}}, "ground_state": {"method": "r²SCAN", "program": "our DFT code", "energy_above_hull_meV_per_atom": 91, "magnetic_order": "none"}, "notes_on_the_results": {"notes": ["Within 1.5 eV of the Fermi level the density of states, per eV and atom and averaged over about 0.1 eV, is highest (1.04) at −0.50 eV. Within 1.5 eV of the Fermi level it is lowest (0.21) at +0.30 eV."]}, "run_times": {"this_property": ["Our DFT code, r²SCAN single point with density of states, 2 runs (15 atoms, 192 k-points, 980-point k-mesh for the density of states): 1.9 to 2.6 min each on 16 vCPUs.", "Of these, the runs added for the analysis of the shells (methods run: r²SCAN) used 42 vCPU-minutes.", "Of these, the runs added for the analysis of the Fermi level (methods run: r²SCAN) used 30 vCPU-minutes.", "A calculation may also rest on runs that weren't added for it."]}}